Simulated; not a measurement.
{"material": "P2₁/c NdCuS₂(001) on I4₁/a CaMoO₄(112)", "family": "junctions of semiconductors and insulators", "design": {"substrate": "CaMoO4", "film": "NdCuS2", "fit": 1}, "method": "One abrupt interface between two stoichiometric slabs in vacuum, at 0 K, with the film strained to the substrate. Indices are on the axes of each space group's standard setting. Each crystal was relaxed beforehand in r²SCAN+rVV10 in VASP. The learned potential PET-MAD ranked its faces and endings, and with D3 chose the arrangement, and but for magnetic metals and some other magnets set the film's thinning and inner displacements and each slab's far face, which DFT holds as they are. r²SCAN+rVV10 in our DFT code (PAW, 480 eV, dipole correction) relaxed up to 6 Å on each side of the interface, and the same atoms of each slab alone, for up to three pairs of endings. The values are those of the pair with the highest work of separation less the cost of its two cuts, which is the potential's less what the bare slabs gain in DFT. Band edges are those of the unstrained bulk crystals in HSE06, plus any spin–orbit shift from r²SCAN in VASP, lined up by the atoms' potentials in each slab's middle, and followed to the interface along any field there.", "check_against_measurements": {"summary": "The valence offsets were compared with published measurements on 103 pairs, whatever face was measured, and the conduction offsets on 40, many of them derived from measured gaps. They were 0.91 and 0.93 eV off (root mean square). Half of the valence offsets were within 0.38 eV, but 19 missed by over 1 eV, and the worst by 3.9 eV. Sorted afterwards, those with a face that is said to be made neutral by a partly filled plane, or with a warning of a field, did no better than predicting no change, and those with a gap of over 6 eV were about 1.2 eV off. The work and the dipole are unchecked. About a fifth of the library was added after this comparison: most of its magnets, ordered alloys and semimetals, every crystal of over 24 atoms, and those with Pr, Nd or a noble gas.", "properties": {"valence offset": {"bar": "missed, with a mean error in a change of 0.92 eV, against a bar of 0.35 and 1.76 for predicting no change", "least_change_taken_as_resolved": "0.95 eV"}, "conduction offset": {"bar": "missed, with a mean error in a change of 0.70 eV, against a bar of 0.35 and 1.42 for predicting no change", "least_change_taken_as_resolved": "0.95 eV"}}}, "known_limit": "Our DFT code often warns that a k-mesh, which is shifted off Γ, lacks the crystal's symmetry. For 107 bulk crystals with that warning, the HSE06 gaps were within 0.1 eV of VASP's. Its effect on the slabs is untested.", "warnings": ["The 4f electrons of Nd are held in the core, as for a trivalent atom, by pslibrary's PAW files with an added f projector that was set by agreement with VASP.", "In real NdCuS₂, 4f levels can lie inside this gap, which may then be narrower, and neither code has them.", "Nothing tests how far the two crystals would react in time, or whether this interface could be grown. Other faces, endings or oxygen contents can give very different values."], "caution": "Some of these results are doubtful; see the notes after them.", "substrate": {"formula": "CaMoO4", "space_group": "I4_1/a", "lattice_lengths_A": [5.209, 5.209, 11.305], "face": "(112)", "cells_in_the_ending": 1, "outer_planes_before_relaxing": "O, O₂ at 1.0 Å, Ca₂Mo₂O at 1.7 Å, O at 2.0 Å", "on_the_relaxed_bare_face": "each element's outermost atom lies at a depth of 0.0 Å for O, 1.7 Å for Mo and 1.8 Å for Ca", "hse06_gap_eV": 4.82, "r2scan_rvv10_gap_without_spin_orbit_coupling_eV": 3.75, "spin_orbit_coupling_included": true, "bare_ionisation_energy_eV": 8.45, "bare_electron_affinity_eV": 3.63}, "film": {"formula": "NdCuS2", "space_group": "P2_1/c", "lattice_lengths_A": [6.496, 7.172, 6.826], "face": "(001)", "cells_in_the_ending": 1, "outer_planes_before_relaxing": "S, Cu at 0.4 Å, NdS at 1.4 Å, NdS at 1.9 Å (the cut goes through a plane of S₂, and leaves it partly filled, with S)", "on_the_relaxed_bare_face": "each element's outermost atom lies at a depth of 0.0 Å for S, 1.2 Å for Cu and 1.3 Å for Nd", "note": "The lattice lengths are the unstrained crystal's, and the bare levels the strained film's.", "hse06_gap_eV": 2.07, "r2scan_rvv10_gap_without_spin_orbit_coupling_eV": 1.39, "spin_orbit_coupling_included": true, "bare_ionisation_energy_eV": 5.76, "bare_electron_affinity_eV": 3.69}, "fit": "1 cell of NdCuS₂(001) on 1 of CaMoO₄(112), with [100] along [11-1], in 49.7 Å² and 128 atoms; the film is strained by +3.9% and +2.7% in the plane and −2.7% along its normal", "values": {"valence_offset_eV": 3.32, "conduction_offset_eV": 0.58, "work_of_separation_J_per_m2": 1.13, "shortest_distance_across_A": 2.45, "interface_dipole_eV": 0.63, "alignment": "staggered (type II), with the lower conduction edge in CaMoO₄ and the higher valence edge in NdCuS₂"}, "standard_errors": {}, "definitions": {"valence_offset_eV": "The film's valence edge less the substrate's.", "conduction_offset_eV": "The film's conduction edge less the substrate's.", "work_of_separation_J_per_m2": "The energy to part the interface into two relaxed slabs, with the film still strained.", "shortest_distance_across_A": "The shortest distance between an atom of the substrate and one of the film.", "interface_dipole_eV": "How far joining raises the film's levels against the substrate's, from where a common vacuum level puts them."}, "search": ["the learned potential PET-MAD, with D3's dispersion, relaxed 32 placings, and has a work of separation of 1.24 J/m² for this one", "CaMoO₄ ends, before relaxing and in one cell of its face, in O, O₂ at 1.0 Å, Ca₂Mo₂O at 1.7 Å, O at 2.0 Å", "NdCuS₂ ends, before relaxing and in one cell of its face, in S, Cu at 0.4 Å, NdS at 1.4 Å, NdS at 1.9 Å (the cut goes through a plane of S₂, and leaves it partly filled, with S)", "the potential has no spin, and was given La in place of Nd"], "other_endings": [], "bonding": "shortest distance across 2.45 Å (Nd–O, the film's atom first); contacts within 1.17 times their covalent radii and 0.7 Å of both atoms' shortest: Nd–O 6.0 per nm² at 2.45–3.03 Å, S–Ca 4.0 per nm² at 2.75–2.89 Å, Cu–Ca 2.0 per nm² at 3.44 Å", "structure": {"cell_A": [[6.747, 0.0, 0.0], [0.0, 7.367, 0.0], [0.0, 0.0, 56.0]], "symbols": "O O O O Ca Ca Mo Mo O O O O O O O O Ca Ca Mo Mo O O O O O O O O Ca Ca Mo Mo O O O O O O O O Ca Ca Mo Mo O O O O O O O O Ca Ca Mo Mo O O O O O O O O Ca Ca Mo Mo O O O O S Cu Nd S S Nd Cu S S Cu Nd S S Nd Cu S S Cu Nd S S Nd Cu S S Cu Nd S S Nd Cu S S Cu Nd S S Nd Cu S S Cu Nd S S Nd Cu S S Cu Nd S S Nd Cu S", "substrate_atoms": 72, "positions_from_the_learned_potential_A": [[0.28, 5.67, 6.83], [3.98, 5.95, 7.71], [1.81, 0.42, 7.92], [4.41, 1.51, 8.12], [6.72, 1.69, 8.69], [3.58, 3.76, 8.65], [0.09, 5.46, 8.5], [3.43, 0.05, 8.5], [5.88, 3.93, 8.68], [1.69, 5.05, 9.2], [6.15, 6.93, 9.3], [2.09, 2.25, 9.88], [3.43, 7.1, 10.27], [6.05, 2.2, 10.85], [3.88, 4.05, 10.94], [6.46, 5.12, 11.37], [2.08, 5.55, 11.59], [5.43, 7.33, 11.61], [2.09, 1.85, 11.61], [5.47, 3.67, 11.65], [1.09, 0.39, 11.84], [3.68, 1.53, 12.32], [1.45, 3.29, 12.43], [4.1, 5.85, 12.97], [5.43, 3.36, 13.39], [1.35, 5.91, 13.92], [5.85, 0.33, 14.03], [1.7, 1.46, 14.47], [4.09, 1.84, 14.72], [0.71, 3.68, 14.72], [4.09, 5.53, 14.72], [0.71, -0.0, 14.72], [3.1, 4.07, 14.98], [5.69, 5.2, 15.41], [3.45, 6.98, 15.52], [6.11, 2.17, 16.06], [0.7, 7.04, 16.47], [3.36, 2.23, 17.01], [1.12, 4.01, 17.12], [3.71, 5.14, 17.55], [6.1, 5.53, 17.81], [2.72, -0.0, 17.81], [6.1, 1.84, 17.81], [2.72, 3.68, 17.81], [5.11, 0.38, 18.06], [0.96, 1.51, 18.5], [5.47, 3.3, 18.61], [1.38, 5.85, 19.14], [2.71, 3.36, 19.56], [5.36, 5.91, 20.12], [3.12, 0.32, 20.21], [5.72, 1.46, 20.7], [1.34, 1.86, 20.85], [4.74, 3.68, 20.88], [1.38, 5.5, 20.88], [4.72, 7.37, 20.9], [0.38, 4.08, 21.17], [2.96, 5.16, 21.63], [0.76, 6.95, 21.72], [3.33, 2.19, 22.2], [4.7, 7.04, 22.66], [0.59, 2.26, 23.29], [5.17, 4.05, 23.42], [0.97, 5.12, 24.01], [3.35, 5.48, 23.97], [0.01, 0.03, 23.85], [3.32, 1.8, 23.93], [6.71, 3.66, 24.19], [2.36, 0.33, 24.25], [4.93, 1.54, 24.7], [2.71, 3.19, 24.79], [6.62, 3.26, 25.95], [3.73, 2.52, 49.17], [5.4, 2.02, 47.69], [4.53, 4.85, 47.86], [0.36, 3.79, 47.63], [6.2, 7.31, 47.43], [1.95, 1.49, 47.24], [0.67, 5.76, 46.22], [2.9, 6.34, 46.08], [4.11, 2.95, 45.79], [6.4, 3.44, 45.43], [5.04, 0.5, 44.59], [0.92, 1.8, 44.33], [6.62, 5.49, 44.01], [2.48, 4.25, 43.83], [1.14, 7.13, 42.93], [3.42, 6.63, 42.55], [4.57, 2.58, 42.49], [0.1, 2.08, 42.11], [5.51, 4.99, 41.23], [1.39, 3.73, 41.04], [0.34, 0.05, 40.7], [2.97, 1.3, 40.52], [1.63, 5.76, 39.63], [3.9, 6.26, 39.26], [5.05, 2.95, 39.2], [0.59, 3.44, 38.82], [5.99, 0.54, 37.94], [1.88, 1.79, 37.75], [0.83, 5.47, 37.41], [3.46, 4.22, 37.22], [2.11, 7.13, 36.35], [4.39, 6.63, 35.97], [5.55, 2.58, 35.91], [1.07, 2.08, 35.53], [6.48, 4.99, 34.65], [2.36, 3.73, 34.46], [1.32, 0.05, 34.12], [3.94, 1.3, 33.94], [2.6, 5.76, 33.05], [4.88, 6.26, 32.68], [6.03, 2.95, 32.62], [1.56, 3.44, 32.24], [0.2, 0.55, 31.26], [2.83, 1.79, 31.17], [1.75, 5.47, 30.86], [4.39, 4.22, 30.59], [3.0, 7.11, 29.74], [5.32, 6.64, 29.27], [6.51, 2.66, 29.18], [1.99, 2.05, 28.96], [0.64, 4.98, 27.72], [3.24, 3.68, 27.9], [2.18, 0.13, 27.58], [4.93, 1.42, 27.16], [3.84, 5.84, 27.55], [5.41, 6.17, 25.95]], "relaxed_positions_A": [[0.28, 5.67, 6.83], [3.98, 5.95, 7.71], [1.81, 0.42, 7.92], [4.41, 1.51, 8.12], [6.72, 1.69, 8.69], [3.58, 3.76, 8.65], [0.09, 5.46, 8.5], [3.43, 0.05, 8.5], [5.88, 3.93, 8.68], [1.69, 5.05, 9.2], [6.15, 6.93, 9.3], [2.09, 2.25, 9.88], [3.43, 7.1, 10.27], [6.05, 2.2, 10.85], [3.88, 4.05, 10.94], [6.46, 5.12, 11.37], [2.08, 5.55, 11.59], [5.43, 7.33, 11.61], [2.09, 1.85, 11.61], [5.47, 3.67, 11.65], [1.09, 0.39, 11.84], [3.68, 1.53, 12.32], [1.45, 3.29, 12.43], [4.1, 5.85, 12.97], [5.43, 3.36, 13.39], [1.35, 5.91, 13.92], [5.85, 0.33, 14.03], [1.7, 1.46, 14.47], [4.09, 1.84, 14.72], [0.71, 3.68, 14.72], [4.09, 5.53, 14.72], [0.71, 0.0, 14.72], [3.1, 4.07, 14.98], [5.69, 5.2, 15.41], [3.45, 6.98, 15.52], [6.11, 2.17, 16.06], [0.7, 7.04, 16.47], [3.36, 2.23, 17.01], [1.12, 4.01, 17.12], [3.71, 5.14, 17.55], [6.1, 5.53, 17.81], [2.72, 0.0, 17.81], [6.1, 1.84, 17.81], [2.72, 3.68, 17.81], [5.11, 0.38, 18.06], [0.96, 1.51, 18.5], [5.47, 3.3, 18.61], [1.38, 5.85, 19.14], [2.71, 3.36, 19.56], [5.36, 5.92, 20.11], [3.12, 0.31, 20.19], [5.73, 1.45, 20.64], [1.36, 1.86, 20.89], [4.76, 3.69, 20.92], [1.39, 5.52, 20.89], [4.73, 7.38, 20.9], [0.39, 4.08, 21.15], [2.98, 5.18, 21.61], [0.75, 6.96, 21.7], [3.4, 2.17, 22.15], [4.72, 7.06, 22.65], [0.56, 2.25, 23.24], [5.16, 4.04, 23.39], [1.0, 5.13, 23.89], [3.38, 5.48, 24.0], [0.04, 0.04, 23.9], [3.37, 1.81, 23.9], [6.74, 3.68, 24.15], [2.4, 0.34, 24.19], [4.94, 1.54, 24.74], [2.69, 3.19, 24.7], [6.69, 3.31, 25.89], [3.61, 2.47, 48.99], [5.28, 1.96, 47.51], [4.41, 4.8, 47.68], [0.24, 3.74, 47.45], [6.08, 7.25, 47.25], [1.83, 1.43, 47.06], [0.55, 5.7, 46.04], [2.78, 6.29, 45.9], [4.0, 2.89, 45.61], [6.29, 3.39, 45.25], [4.93, 0.44, 44.4], [0.8, 1.74, 44.15], [6.5, 5.43, 43.83], [2.36, 4.19, 43.65], [1.02, 7.08, 42.74], [3.3, 6.57, 42.36], [4.45, 2.52, 42.31], [-0.02, 2.02, 41.93], [5.39, 4.94, 41.05], [1.27, 3.68, 40.86], [0.22, -0.01, 40.52], [2.85, 1.25, 40.34], [1.51, 5.7, 39.45], [3.78, 6.2, 39.07], [4.94, 2.89, 39.02], [0.47, 3.38, 38.64], [5.87, 0.48, 37.76], [1.76, 1.74, 37.57], [0.71, 5.42, 37.23], [3.34, 4.16, 37.04], [2.0, 7.08, 36.16], [4.27, 6.57, 35.78], [5.43, 2.52, 35.73], [0.96, 2.02, 35.35], [6.37, 4.94, 34.47], [2.25, 3.68, 34.28], [1.2, -0.01, 33.94], [3.83, 1.25, 33.76], [2.48, 5.7, 32.87], [4.76, 6.2, 32.5], [5.91, 2.89, 32.44], [1.45, 3.38, 32.06], [0.13, 0.49, 31.19], [2.73, 1.73, 31.04], [1.66, 5.41, 30.65], [4.28, 4.15, 30.46], [2.92, 7.07, 29.57], [5.27, 6.57, 29.19], [6.41, 2.58, 29.08], [1.89, 1.97, 28.81], [0.59, 4.93, 27.75], [3.17, 3.59, 27.77], [2.15, 0.06, 27.39], [4.83, 1.28, 27.17], [3.74, 5.73, 27.41], [5.44, 6.12, 25.91]], "largest_force_eV_per_A": 0.062}, "notes_on_the_results": {"warnings": ["In the slab of NdCuS₂, the elements' potentials have shifted from the bulk's by amounts that differ by 0.37 eV, and their mean places its edges.", "NdCuS₂'s bare levels, and so the dipole, are those of its partly filled plane, and may be far from a real surface's. So may the line-up, where the crystals hardly bond."]}, "run_times": ["structure search with the learned potential PET-MAD and D3 (128 atoms): 202 s on 16 vCPUs (Intel Xeon).", "r²SCAN+rVV10 potentials and edges of a bulk crystal in our DFT code, 2 runs (12 to 16 atoms): 6 to 11 s each on 16 vCPUs (AMD EPYC, Intel Xeon).", "HSE06 band edges of a bulk crystal in our DFT code (12 atoms): 10 s on 16 vCPUs (AMD EPYC).", "HSE06 band edges of a bulk crystal in our DFT code (16 atoms): 49 s on 16 vCPUs (Intel Xeon).", "r²SCAN+rVV10 relaxation of a slab in our DFT code, 3 runs (56 to 128 atoms): 97 to 609 s each on 16 vCPUs (Intel Xeon).", "r²SCAN+rVV10 single point of a slab in our DFT code, 3 runs (56 to 128 atoms): 46 to 392 s each on 16 vCPUs (AMD EPYC, Intel Xeon)."]}